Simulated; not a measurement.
{"material": "F-43m GaN(110) on R-3c GaBO₃(10-11)", "family": "junctions of semiconductors and insulators", "design": {"substrate": "GaBO3", "film": "GaN F-43m", "fit": 1}, "method": "One abrupt interface between two stoichiometric slabs in vacuum, at 0 K, with the film strained to the substrate. Indices are on the axes of each space group's standard setting. Each crystal was relaxed beforehand in r²SCAN+rVV10 in VASP. The learned potential PET-MAD ranked its faces and endings, and with D3 chose the arrangement, and but for magnetic metals and some other magnets set the film's thinning and inner displacements and each slab's far face, which DFT holds as they are. r²SCAN+rVV10 in our DFT code (PAW, 480 eV, dipole correction) relaxed up to 6 Å on each side of the interface, and the same atoms of each slab alone, for up to three pairs of endings. The values are those of the pair with the highest work of separation less the cost of its two cuts, which is the potential's less what the bare slabs gain in DFT. Band edges are those of the unstrained bulk crystals in HSE06, plus any spin–orbit shift from r²SCAN in VASP, lined up by the atoms' potentials in each slab's middle, and followed to the interface along any field there.", "check_against_measurements": {"summary": "The valence offsets were compared with published measurements on 103 pairs, whatever face was measured, and the conduction offsets on 40, many of them derived from measured gaps. They were 0.91 and 0.93 eV off (root mean square). Half of the valence offsets were within 0.38 eV, but 19 missed by over 1 eV, and the worst by 3.9 eV. Sorted afterwards, those with a face that is said to be made neutral by a partly filled plane, or with a warning of a field, did no better than predicting no change, and those with a gap of over 6 eV were about 1.2 eV off. The work and the dipole are unchecked. About a fifth of the library was added after this comparison: most of its magnets, ordered alloys and semimetals, every crystal of over 24 atoms, and those with Pr, Nd or a noble gas.", "properties": {"valence offset": {"bar": "missed, with a mean error in a change of 0.92 eV, against a bar of 0.35 and 1.76 for predicting no change", "least_change_taken_as_resolved": "0.95 eV"}, "conduction offset": {"bar": "missed, with a mean error in a change of 0.70 eV, against a bar of 0.35 and 1.42 for predicting no change", "least_change_taken_as_resolved": "0.95 eV"}}}, "known_limit": "Our DFT code often warns that a k-mesh, which is shifted off Γ, lacks the crystal's symmetry. For 107 bulk crystals with that warning, the HSE06 gaps were within 0.1 eV of VASP's. Its effect on the slabs is untested.", "warnings": ["Nothing tests how far the two crystals would react in time, or whether this interface could be grown. Other faces, endings or oxygen contents can give very different values."], "caution": "Some of these results are doubtful; see the notes after them.", "substrate": {"formula": "GaBO3", "space_group": "R-3c", "lattice_lengths_A": [4.572, 4.572, 14.143], "face": "(10-11)", "cells_in_the_ending": 2, "outer_planes_before_relaxing": "GaO₂, B₂O₂ at 1.1 Å, Ga₂O₂ at 2.0 Å, O₂ at 2.3 Å", "on_the_relaxed_bare_face": "each element's outermost atom lies at a depth of 0.0 Å for O, 0.5 Å for Ga and 1.0 Å for B", "hse06_gap_eV": 6.31, "r2scan_rvv10_gap_without_spin_orbit_coupling_eV": 5.06, "spin_orbit_coupling_included": true, "bare_ionisation_energy_eV": 8.98, "bare_electron_affinity_eV": 2.67}, "film": {"formula": "GaN", "space_group": "F-43m", "lattice_lengths_A": [4.497, 4.497, 4.497], "face": "(110)", "cells_in_the_ending": 1, "outer_planes_before_relaxing": "GaN, GaN at 1.6 Å", "on_the_relaxed_bare_face": "each element's outermost atom lies at a depth of 0.0 Å for N and 0.2 Å for Ga", "note": "The lattice lengths are the unstrained crystal's, and the bare levels the strained film's.", "hse06_gap_eV": 3.0, "r2scan_rvv10_gap_without_spin_orbit_coupling_eV": 2.14, "spin_orbit_coupling_included": true, "bare_ionisation_energy_eV": 6.68, "bare_electron_affinity_eV": 3.67}, "fit": "3 cells of GaN(110) on 2 of GaBO₃(10-11), with [001] along [1-210], in 44.8 Å² and 162 atoms; the film is strained by +2.6% and +1.7% in the plane and −0.8% along its normal", "values": {"valence_offset_eV": 1.92, "conduction_offset_eV": -1.38, "work_of_separation_J_per_m2": 1.71, "shortest_distance_across_A": 1.56, "interface_dipole_eV": -0.38, "alignment": "straddling (type I), with the lower conduction edge in GaN and the higher valence edge in GaN"}, "standard_errors": {}, "definitions": {"valence_offset_eV": "The film's valence edge less the substrate's.", "conduction_offset_eV": "The film's conduction edge less the substrate's.", "work_of_separation_J_per_m2": "The energy to part the interface into two relaxed slabs, with the film still strained.", "shortest_distance_across_A": "The shortest distance between an atom of the substrate and one of the film.", "interface_dipole_eV": "How far joining raises the film's levels against the substrate's, from where a common vacuum level puts them."}, "search": ["the learned potential PET-MAD, with D3's dispersion, relaxed 32 placings, and has a work of separation of 1.60 J/m² for this one", "GaBO₃(10-11) is made neutral by a partly filled outer plane, and ends, before relaxing and in 2 cells of its face, in GaO₂, B₂O₂ at 1.1 Å, Ga₂O₂ at 2.0 Å, O₂ at 2.3 Å", "GaN ends, before relaxing and in one cell of its face, in GaN, GaN at 1.6 Å"], "other_endings": [], "bonding": "shortest distance across 1.56 Å (N–B, the film's atom first); contacts within 1.17 times their covalent radii and 0.7 Å of both atoms' shortest: N–B 2.2 per nm² at 1.56 Å, Ga–O 4.5 per nm² at 1.80–1.91 Å, N–Ga 2.2 per nm² at 1.90 Å", "structure": {"cell_A": [[4.572, 0.0, 0.0], [0.0, 9.791, 0.0], [0.0, 0.0, 50.4]], "symbols": "O O Ga B O B O O O Ga Ga O O B O B O O O Ga Ga O O B O B O O O Ga Ga O O B O B O O O Ga Ga O O B O B O O O Ga Ga O O B O B O O O Ga Ga O O B O B O O O Ga Ga O O B O B O O O Ga Ga O O B O B O Ga O O Ga N Ga N Ga N Ga N Ga N Ga N Ga N Ga N Ga N Ga N Ga N Ga N Ga N Ga N Ga N Ga N Ga N Ga N Ga N Ga N Ga N Ga N Ga N Ga N Ga N Ga N Ga N Ga N Ga N Ga N Ga N Ga N Ga N Ga N Ga N Ga N", "substrate_atoms": 90, "positions_from_the_learned_potential_A": [[2.99, 3.42, 7.18], [0.84, 0.98, 7.61], [4.53, 2.6, 7.71], [2.36, 4.02, 8.23], [0.97, 4.11, 8.21], [0.04, 0.03, 8.31], [3.33, 9.54, 8.05], [3.75, 1.95, 9.31], [1.5, 6.59, 9.08], [0.04, 5.53, 9.43], [2.28, 0.59, 9.31], [3.03, 4.42, 9.38], [0.72, 9.32, 9.43], [4.55, 2.18, 10.38], [1.34, 2.19, 10.26], [2.2, 7.0, 10.15], [3.59, 7.07, 10.13], [0.69, 4.74, 11.05], [2.99, 9.69, 11.02], [2.29, 3.62, 11.23], [4.56, 8.49, 11.13], [3.89, 2.5, 11.53], [1.57, 7.35, 11.37], [0.0, 5.1, 12.19], [3.2, 5.13, 12.13], [2.29, 0.21, 12.18], [0.91, 0.22, 12.15], [1.6, 2.86, 12.94], [3.88, 7.76, 12.94], [2.29, 6.59, 13.13], [4.57, 1.69, 13.13], [0.69, 5.42, 13.33], [2.97, 0.52, 13.33], [2.29, 3.18, 14.09], [3.66, 3.18, 14.09], [4.57, 8.08, 14.09], [1.38, 8.08, 14.09], [2.97, 5.84, 14.84], [0.69, 0.95, 14.84], [4.57, 4.68, 15.04], [2.29, 9.57, 15.04], [1.6, 3.51, 15.23], [3.88, 8.4, 15.23], [2.29, 6.17, 15.99], [0.91, 6.17, 15.99], [4.57, 1.27, 15.99], [3.19, 1.27, 15.99], [3.88, 3.93, 16.75], [1.6, 8.83, 16.75], [4.57, 7.66, 16.95], [2.29, 2.76, 16.95], [2.97, 6.49, 17.14], [0.69, 1.59, 17.14], [4.57, 4.25, 17.9], [1.38, 4.25, 17.9], [2.29, 9.15, 17.9], [3.66, 9.15, 17.9], [0.69, 6.91, 18.66], [2.97, 2.02, 18.66], [2.29, 5.74, 18.85], [4.57, 0.85, 18.85], [3.88, 4.57, 19.05], [1.6, 9.47, 19.05], [0.03, 7.22, 19.86], [3.22, 7.24, 19.89], [2.28, 2.34, 19.77], [0.91, 2.29, 19.8], [1.68, 4.96, 20.5], [3.86, 0.01, 20.63], [2.23, 8.75, 20.73], [0.05, 3.82, 20.69], [0.72, 7.53, 21.05], [2.98, 2.67, 20.89], [2.41, 5.25, 21.63], [3.78, 5.29, 21.71], [4.5, 0.36, 21.83], [1.33, 0.31, 21.83], [3.05, 7.77, 23.31], [0.67, 2.97, 22.34], [0.03, 6.69, 22.88], [2.31, 1.84, 22.48], [1.72, 5.51, 22.76], [3.81, 0.78, 22.89], [2.37, 8.11, 24.5], [0.44, 5.93, 24.56], [4.49, 3.08, 23.47], [3.13, 3.24, 23.52], [1.91, 4.63, 24.44], [1.12, 8.68, 24.49], [0.66, 3.16, 24.62], [1.69, 1.33, 43.0], [0.83, 2.96, 43.22], [4.18, 9.49, 41.71], [3.09, 1.33, 41.67], [1.91, 1.33, 40.07], [0.79, 9.49, 40.09], [4.2, 9.49, 38.52], [3.08, 1.33, 38.52], [1.92, 1.33, 36.94], [0.79, 9.49, 36.94], [4.2, 2.96, 35.36], [3.08, 1.33, 35.36], [1.92, 1.33, 33.79], [0.79, 2.96, 33.79], [4.2, 9.49, 32.21], [3.08, 1.33, 32.21], [1.92, 1.32, 30.63], [0.79, 9.48, 30.63], [4.21, 9.5, 29.02], [3.08, 1.32, 29.07], [1.98, 1.27, 27.4], [0.83, 9.46, 27.47], [4.36, 9.45, 25.8], [3.24, 1.23, 25.96], [1.69, 4.59, 43.0], [0.83, 6.22, 43.22], [4.18, 2.96, 41.71], [3.09, 4.59, 41.67], [1.91, 4.59, 40.07], [0.79, 2.96, 40.09], [4.2, 2.96, 38.52], [3.08, 4.59, 38.52], [1.92, 4.59, 36.94], [0.79, 2.96, 36.94], [4.2, 6.22, 35.36], [3.08, 4.59, 35.36], [1.92, 4.59, 33.79], [0.79, 6.22, 33.79], [4.2, 2.96, 32.21], [3.08, 4.59, 32.21], [1.91, 4.59, 30.65], [0.8, 2.95, 30.66], [4.2, 2.93, 29.1], [3.08, 4.59, 29.1], [1.84, 4.59, 27.58], [0.81, 2.94, 27.55], [4.07, 2.91, 26.11], [2.98, 4.61, 26.02], [1.69, 7.85, 43.0], [0.83, 9.48, 43.22], [4.18, 6.22, 41.71], [3.09, 7.85, 41.67], [1.91, 7.85, 40.07], [0.79, 6.22, 40.09], [4.2, 6.22, 38.52], [3.08, 7.85, 38.52], [1.92, 7.85, 36.94], [0.79, 6.22, 36.94], [4.2, 9.49, 35.36], [3.08, 7.85, 35.36], [1.92, 7.85, 33.79], [0.79, 9.49, 33.79], [4.2, 6.22, 32.21], [3.08, 7.85, 32.21], [1.92, 7.86, 30.62], [0.8, 6.22, 30.65], [4.19, 6.23, 29.1], [3.08, 7.86, 29.04], [1.92, 7.88, 27.44], [0.77, 6.24, 27.53], [4.07, 6.23, 26.07], [3.08, 7.88, 25.83]], "relaxed_positions_A": [[2.99, 3.42, 7.18], [0.84, 0.98, 7.61], [4.53, 2.6, 7.71], [2.36, 4.02, 8.23], [0.97, 4.11, 8.21], [0.04, 0.03, 8.31], [3.33, 9.54, 8.05], [3.75, 1.95, 9.31], [1.5, 6.59, 9.08], [0.04, 5.53, 9.43], [2.28, 0.59, 9.31], [3.03, 4.42, 9.38], [0.72, 9.32, 9.43], [4.55, 2.18, 10.38], [1.34, 2.19, 10.26], [2.2, 7.0, 10.15], [3.59, 7.07, 10.13], [0.69, 4.74, 11.05], [2.99, 9.69, 11.02], [2.29, 3.62, 11.23], [4.56, 8.49, 11.13], [3.89, 2.5, 11.53], [1.57, 7.35, 11.37], [0.0, 5.1, 12.19], [3.2, 5.13, 12.13], [2.29, 0.21, 12.18], [0.91, 0.22, 12.15], [1.6, 2.86, 12.94], [3.88, 7.76, 12.94], [2.29, 6.59, 13.13], [4.57, 1.69, 13.13], [0.69, 5.42, 13.33], [2.97, 0.52, 13.33], [2.29, 3.18, 14.09], [3.66, 3.18, 14.09], [4.57, 8.08, 14.09], [1.38, 8.08, 14.09], [2.97, 5.84, 14.84], [0.69, 0.95, 14.84], [4.57, 4.68, 15.04], [2.29, 9.57, 15.04], [1.6, 3.51, 15.23], [3.88, 8.4, 15.23], [2.29, 6.17, 15.99], [0.91, 6.17, 15.99], [4.57, 1.27, 15.99], [3.19, 1.27, 15.99], [3.88, 3.93, 16.75], [1.6, 8.83, 16.75], [4.57, 7.66, 16.95], [2.29, 2.76, 16.95], [2.97, 6.49, 17.14], [0.69, 1.59, 17.14], [4.57, 4.25, 17.9], [1.38, 4.25, 17.9], [2.29, 9.15, 17.9], [3.66, 9.15, 17.9], [0.69, 6.91, 18.66], [2.97, 2.02, 18.66], [2.29, 5.74, 18.85], [4.57, 0.85, 18.85], [3.88, 4.57, 19.05], [1.6, 9.47, 19.05], [0.03, 7.23, 19.85], [3.22, 7.25, 19.87], [2.27, 2.34, 19.77], [0.9, 2.31, 19.79], [1.69, 4.99, 20.52], [3.84, 0.04, 20.63], [2.26, 8.72, 20.79], [0.05, 3.87, 20.72], [0.73, 7.55, 21.01], [2.97, 2.67, 20.89], [2.44, 5.3, 21.65], [3.8, 5.31, 21.68], [4.48, 0.38, 21.83], [1.31, 0.33, 21.83], [3.1, 7.85, 23.02], [0.63, 3.01, 22.35], [0.15, 6.83, 22.9], [2.27, 1.85, 22.46], [1.77, 5.6, 22.78], [3.8, 0.82, 22.9], [2.31, 7.98, 24.15], [0.13, 5.66, 24.42], [4.4, 3.04, 23.47], [3.04, 3.23, 23.5], [1.74, 4.57, 24.37], [0.99, 8.18, 24.02], [0.54, 3.03, 24.64], [1.4, 1.34, 42.91], [0.54, 2.97, 43.12], [3.89, 9.5, 41.62], [2.8, 1.34, 41.58], [1.62, 1.34, 39.97], [0.49, 9.5, 40.0], [3.91, 9.5, 38.43], [2.79, 1.34, 38.43], [1.63, 1.34, 36.85], [0.5, 9.5, 36.85], [3.91, 2.97, 35.27], [2.79, 1.34, 35.27], [1.63, 1.34, 33.7], [0.5, 2.97, 33.69], [3.91, 9.5, 32.12], [2.79, 1.34, 32.12], [1.63, 1.33, 30.55], [0.5, 9.49, 30.53], [3.92, 9.5, 28.94], [2.78, 1.32, 28.99], [1.64, 1.34, 27.35], [0.53, 9.48, 27.33], [3.84, 9.55, 25.87], [2.85, 1.32, 25.88], [1.4, 4.6, 42.91], [0.54, 6.23, 43.12], [3.89, 2.97, 41.62], [2.8, 4.6, 41.58], [1.62, 4.6, 39.97], [0.49, 2.97, 40.0], [3.91, 2.97, 38.43], [2.79, 4.6, 38.43], [1.63, 4.6, 36.85], [0.5, 2.97, 36.85], [3.91, 6.23, 35.27], [2.79, 4.6, 35.27], [1.63, 4.6, 33.7], [0.5, 6.23, 33.69], [3.91, 2.97, 32.12], [2.79, 4.6, 32.12], [1.62, 4.61, 30.57], [0.51, 2.97, 30.58], [3.9, 2.95, 29.04], [2.8, 4.61, 29.02], [1.57, 4.6, 27.5], [0.5, 2.97, 27.5], [3.8, 2.94, 26.03], [2.72, 4.61, 25.99], [1.4, 7.87, 42.91], [0.54, 9.5, 43.12], [3.89, 6.24, 41.62], [2.8, 7.87, 41.58], [1.62, 7.87, 39.97], [0.49, 6.24, 40.0], [3.91, 6.23, 38.43], [2.79, 7.87, 38.43], [1.63, 7.87, 36.85], [0.5, 6.23, 36.85], [3.91, 9.5, 35.27], [2.79, 7.87, 35.27], [1.63, 7.87, 33.7], [0.5, 9.5, 33.69], [3.91, 6.23, 32.12], [2.79, 7.87, 32.12], [1.64, 7.87, 30.51], [0.51, 6.25, 30.55], [3.91, 6.25, 28.99], [2.78, 7.88, 28.89], [1.63, 7.87, 27.27], [0.5, 6.26, 27.42], [3.86, 6.2, 25.92], [2.87, 7.88, 25.61]], "largest_force_eV_per_A": 0.073}, "notes_on_the_results": {"warnings": ["GaBO₃'s bare levels, and so the dipole, are those of its partly filled plane, and may be far from a real surface's. So may the line-up, where the crystals hardly bond.", "The joined cell has rearranged, moving an atom of O in GaBO₃ by 2.9 Å, and another search could end elsewhere.", "The crystals have begun to react or mix, and the values include that. These atoms have lost at least half of their shortest bonds to their own crystal, and are bonded to the other: 1 O of GaBO₃ (from B to Ga).", "Alone, the slab of GaBO₃ has rearranged, moving an atom of O by 2.2 Å. Its bare levels are that slab's, and the work is measured against it."]}, "run_times": ["structure search with the learned potential PET-MAD and D3 (162 atoms): 532 s on 16 vCPUs (AMD EPYC).", "r²SCAN+rVV10 potentials and edges of a bulk crystal in our DFT code, 2 runs (2 to 10 atoms): 4 to 6 s each on 16 vCPUs (AMD EPYC).", "HSE06 band edges of a bulk crystal in our DFT code, 2 runs (2 to 10 atoms): 4 to 15 s each on 16 vCPUs (AMD EPYC, Intel Xeon).", "r²SCAN+rVV10 relaxation of a slab in our DFT code, 3 runs (72 to 162 atoms): 41 to 840 s each on 16 vCPUs (AMD EPYC, Intel Xeon).", "r²SCAN+rVV10 single point of a slab in our DFT code, 3 runs (72 to 162 atoms): 43 to 102 s each on 16 vCPUs (AMD EPYC, Intel Xeon)."]}